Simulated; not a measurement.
{"formula": "La2Ta3Si4", "space_group": "P2_1/c", "property": "plasma frequency and Fermi velocity", "method": {"name": "r²SCAN", "program": "The DFT code and BoltzTraP2 26.3.1", "known_error": "In our tests on 28 metals, its plasma frequencies missed the measured ones by 13% in the median and were mostly too high, most of all in the magnets Fe and FeSn, at 1.7 and 2.6 times the measured."}, "notes": ["BoltzTraP2 interpolated the bands from 472 irreducible k-points. The sums over the Fermi surface are at 300 K, without spin–orbit coupling. The plasma frequency is Drude's, unscreened. All electrons are taken to have one mean free path λ, which isn't calculated. Correlations that make electrons heavier are left out."], "structure": {"cell": {"a": 7.192, "b": 7.183, "c": 7.083, "beta": 108.86}, "sites": [["La", "4e", 0.3201, 0.1636, 0.4374], ["Ta", "2a", 0, 0, 0], ["Ta", "4e", 0.2351, 0.6725, 0.2505], ["Si", "4e", 0.0035, 0.1275, 0.6277], ["Si", "4e", 0.4037, 0.5453, 0.6199]], "relaxed_in": "r²SCAN", "starting_structure": "a guess, made by putting other elements into a known structure and scaling its cell"}, "values": {"plasma_frequency_eV": 2.25, "rms_fermi_velocity_1e5_m_per_s": 2.68, "resistivity_times_mean_free_path_1e-16_ohm_m2": 28.3, "lowest_plasma_frequency_eV": 1.87, "highest_plasma_frequency_eV": 2.46, "resistivity_times_mean_free_path_along_best_axis_1e-16_ohm_m2": 23.9, "resistivity_times_mean_free_path_along_worst_axis_1e-16_ohm_m2": 39.9}, "ground_state": {"method": "r²SCAN", "program": "dft", "energy_above_hull_meV_per_atom": 100, "magnetic_order": "none"}, "notes_on_the_results": {"notes": ["The plasma frequency is 2.46 eV at 7° from [10−1], 2.38 along b and 1.87 at 8° from [101], with a root mean square of 2.25. On their own k-mesh, these sums have 0.52 states per eV and atom at the Fermi level.", "The resistivity times λ is 23.9 × 10⁻¹⁶ Ω m² along b, 25.5 at 11° from [10−1] and 39.9 at 12° from [101], with a harmonic mean of 28.3."]}, "run_times": {"this_property": ["r²SCAN single point with band energies, 5 runs (18 atoms, 150 k-points): from 20 s (bands at 75 k-points) to 40 s (bands at 320 k-points) on 16 vCPUs (AMD EPYC), summing to 2.4 min.", "BoltzTraP2, band interpolation and Boltzmann transport, 3 runs (18 atoms, 8 bands): from 2 s (75 irreducible k-points) to 3 s (472 irreducible k-points) on 4 vCPUs (AMD EPYC), summing to 7 s.", "Together these used 39 vCPU-minutes."]}}